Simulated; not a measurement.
{"material": "P-4m2 InGaAs₂(100) [zincblende (110)] on I-42d AgAlSe₂(101)", "family": "junctions of semiconductors and insulators", "design": {"substrate": "AgAlSe2", "film": "InGaAs2", "fit": 1}, "method": "One abrupt interface between two stoichiometric slabs in vacuum, at 0 K, with the film strained to the substrate. Indices are on the axes of each space group's standard setting. Each crystal was relaxed beforehand in r²SCAN+rVV10 in VASP. The learned potential PET-MAD ranked its faces and endings, and with D3 chose the arrangement, and but for magnetic metals and some other magnets set the film's thinning and inner displacements and each slab's far face, which DFT holds as they are. r²SCAN+rVV10 in our DFT code (PAW, 480 eV, dipole correction) relaxed up to 6 Å on each side of the interface, and the same atoms of each slab alone, for up to three pairs of endings. The values are those of the pair with the highest work of separation less the cost of its two cuts, which is the potential's less what the bare slabs gain in DFT. Band edges are those of the unstrained bulk crystals in HSE06, plus any spin–orbit shift from r²SCAN in VASP, lined up by the atoms' potentials in each slab's middle, and followed to the interface along any field there.", "check_against_measurements": {"summary": "The valence offsets were compared with published measurements on 103 pairs, whatever face was measured, and the conduction offsets on 40, many of them derived from measured gaps. They were 0.91 and 0.93 eV off (root mean square). Half of the valence offsets were within 0.38 eV, but 19 missed by over 1 eV, and the worst by 3.9 eV. Sorted afterwards, those with a face that is said to be made neutral by a partly filled plane, or with a warning of a field, did no better than predicting no change, and those with a gap of over 6 eV were about 1.2 eV off. The work and the dipole are unchecked. About a fifth of the library was added after this comparison: most of its magnets, ordered alloys and semimetals, every crystal of over 24 atoms, and those with Pr, Nd or a noble gas.", "properties": {"valence offset": {"bar": "missed, with a mean error in a change of 0.92 eV, against a bar of 0.35 and 1.76 for predicting no change", "least_change_taken_as_resolved": "0.95 eV"}, "conduction offset": {"bar": "missed, with a mean error in a change of 0.70 eV, against a bar of 0.35 and 1.42 for predicting no change", "least_change_taken_as_resolved": "0.95 eV"}}}, "known_limit": "Our DFT code often warns that a k-mesh, which is shifted off Γ, lacks the crystal's symmetry. For 107 bulk crystals with that warning, the HSE06 gaps were within 0.1 eV of VASP's. Its effect on the slabs is untested.", "warnings": ["Under this face, InGaAs₂'s ordered cell has planes with unlike shares of In and Ga, where a random alloy's are alike. So its bare levels and the values belong to this ordering and ending, and needn't be the alloy's.", "InGaAs₂ is a small ordered cell, which stands for a crystal whose mixed atoms are usually disordered. Its gap and band edges may differ from a random one's by a few tenths of an eV.", "Nothing tests how far the two crystals would react in time, or whether this interface could be grown. Other faces, endings or oxygen contents can give very different values."], "substrate": {"formula": "AgAlSe2", "space_group": "I-42d", "lattice_lengths_A": [5.976, 5.976, 10.875], "face": "(101)", "cells_in_the_ending": 1, "outer_planes_before_relaxing": "Se, Al at 0.5 Å, Se at 1.1 Å, Al at 1.8 Å", "on_the_relaxed_bare_face": "each element's outermost atom lies at a depth of 0.0 Å for Se, 1.1 Å for Al and 2.9 Å for Ag", "hse06_gap_eV": 2.31, "r2scan_rvv10_gap_without_spin_orbit_coupling_eV": 1.78, "spin_orbit_coupling_included": true, "bare_ionisation_energy_eV": 6.39, "bare_electron_affinity_eV": 4.08}, "film": {"formula": "InGaAs2", "space_group": "P-4m2", "lattice_lengths_A": [4.129, 4.129, 5.929], "face": "(100)", "cells_in_the_ending": 1, "outer_planes_before_relaxing": "InAs, GaAs at 2.1 Å", "on_the_relaxed_bare_face": "each element's outermost atom lies at a depth of 0.0 Å for As, 0.6 Å for In and 2.2 Å for Ga", "note": "The lattice lengths are the unstrained crystal's, and the bare levels the strained film's.", "hse06_gap_eV": 0.56, "r2scan_rvv10_gap_without_spin_orbit_coupling_eV": 0.33, "spin_orbit_coupling_included": true, "bare_ionisation_energy_eV": 4.97, "bare_electron_affinity_eV": 4.41}, "fit": "3 cells of InGaAs₂(100) on 2 of AgAlSe₂(101), with [001] along [010], in 74.2 Å² and 136 atoms; the film is strained by +0.8% and +0.2% in the plane and −0.3% along its normal", "values": {"valence_offset_eV": 0.99, "conduction_offset_eV": -0.77, "work_of_separation_J_per_m2": 0.54, "shortest_distance_across_A": 2.46, "interface_dipole_eV": -0.44, "alignment": "straddling (type I), with the lower conduction edge in InGaAs₂ and the higher valence edge in InGaAs₂"}, "standard_errors": {"work_of_separation_J_per_m2": 0.01, "valence_offset_eV": 0.07, "conduction_offset_eV": 0.07, "interface_dipole_eV": 0.15, "shortest_distance_across_A": 0.03}, "definitions": {"valence_offset_eV": "The film's valence edge less the substrate's.", "conduction_offset_eV": "The film's conduction edge less the substrate's.", "work_of_separation_J_per_m2": "The energy to part the interface into two relaxed slabs, with the film still strained.", "shortest_distance_across_A": "The shortest distance between an atom of the substrate and one of the film.", "interface_dipole_eV": "How far joining raises the film's levels against the substrate's, from where a common vacuum level puts them.", "standard_errors": "Rough allowances for tied endings, a field in a slab, charge in r²SCAN's bands or a semimetal's gap on the k-mesh. They aren't statistical, and leave out the method's own error."}, "search": ["the learned potential PET-MAD, with D3's dispersion, relaxed 128 placings of 4 pairs of endings, and has a work of separation of 0.47 J/m² for this one", "AgAlSe₂ ends, before relaxing and in one cell of its face, in Se, Al at 0.5 Å, Se at 1.1 Å, Al at 1.8 Å", "InGaAs₂ ends, before relaxing and in one cell of its face, in InAs, GaAs at 2.1 Å", "InGaAs₂'s indices are on its ordered cell's axes, and its (100) is the (110) face of its parent zincblende"], "other_endings": ["in the same DFT with AgAlSe₂ ending in Ag, Se at 0.7 Å, Ag at 1.3 Å, Se at 2.2 Å, which ranks 0.00 J/m² behind: valence offset +1.00 eV, conduction offset −0.76 eV, dipole −0.20 eV and work of separation 0.54 J/m², with a bare ionisation energy of 6.16 eV for AgAlSe₂ and As–Ag nearest across (its joined cell's furthest atom, of Ag, moved 1.68 Å; less sure, for a rearranged joined cell)", "in the same DFT with AgAlSe₂ ending in Ag, Se at 0.7 Å, Ag at 1.3 Å, Se at 2.2 Å and InGaAs₂ ending in GaAs, InAs at 2.1 Å, which ranks 0.03 J/m² behind: valence offset +0.85 eV, conduction offset −0.91 eV, dipole −0.13 eV and work of separation 0.51 J/m², with a bare ionisation energy of 6.16 eV for AgAlSe₂, a bare ionisation energy of 5.19 eV for InGaAs₂ and Ga–Se nearest across (its joined cell's furthest atom, of Ag, moved 1.37 Å; less sure, for a rearranged joined cell)", "another pair of endings ties with the first, in this ranking or in the potential's alone, so its values could have come first"], "bonding": "shortest distance across 2.46 Å (As–Se, the film's atom first); contacts within 1.17 times their covalent radii and 0.7 Å of both atoms' shortest: As–Se 1.3 per nm² at 2.46 Å, As–Al 1.3 per nm² at 2.49 Å, In–Al 1.3 per nm² at 2.67 Å, In–Se 2.7 per nm² at 2.70–2.84 Å", "structure": {"cell_A": [[5.976, 0.0, 0.0], [0.0, 12.409, 0.0], [0.0, 0.0, 60.48]], "symbols": "Ag Se Ag Se Al Se Al Se Ag Se Ag Se Al Se Al Se Ag Se Ag Se Al Se Al Se Ag Se Ag Se Al Se Al Se Ag Se Ag Se Al Se Al Se Ag Se Ag Se Al Se Al Se Ag Se Ag Se Al Se Al Se Ag Se Ag Se Al Se Al Se Ga As In As Ga As In As Ga As In As Ga As In As Ga As In As Ga As In As Ga As In As Ga As In As Ga As In As Ga As In As Ga As In As Ga As In As Ga As In As Ga As In As Ga As In As Ga As In As Ga As In As Ga As In As", "substrate_atoms": 64, "positions_from_the_learned_potential_A": [[5.74, 1.44, 8.53], [3.87, 2.92, 7.94], [5.64, 4.2, 9.31], [1.63, 0.43, 9.8], [3.07, 2.38, 10.08], [1.74, 4.25, 10.86], [2.99, 6.19, 11.5], [4.47, 1.78, 11.96], [0.0, 3.77, 12.81], [4.26, 5.69, 13.46], [2.99, 1.39, 14.11], [1.49, 3.41, 14.96], [2.99, 5.21, 15.42], [4.7, 0.92, 16.08], [0.0, 2.83, 16.73], [4.48, 4.64, 17.2], [2.99, 0.45, 18.04], [1.28, 2.36, 18.7], [2.99, 4.27, 19.35], [4.48, 0.08, 20.2], [0.0, 1.89, 20.66], [4.7, 3.8, 21.32], [0.0, 5.71, 21.97], [1.49, 1.31, 22.43], [2.94, 3.36, 23.23], [1.28, 5.29, 23.99], [5.83, 1.07, 24.5], [4.43, 3.08, 25.42], [0.04, 4.75, 25.96], [1.64, 0.52, 26.36], [3.12, 2.15, 27.25], [1.73, 4.25, 27.69], [2.75, 7.64, 8.53], [0.88, 9.12, 7.94], [2.65, 10.4, 9.31], [4.62, 6.63, 9.8], [0.08, 8.58, 10.08], [4.72, 10.45, 10.86], [0.0, 12.39, 11.5], [1.49, 7.98, 11.96], [2.99, 9.98, 12.81], [1.28, 11.89, 13.46], [0.0, 7.6, 14.11], [4.48, 9.61, 14.96], [0.0, 11.42, 15.42], [1.71, 7.12, 16.08], [2.99, 9.04, 16.73], [1.49, 10.84, 17.2], [0.0, 6.65, 18.04], [4.26, 8.56, 18.7], [5.98, 10.47, 19.35], [1.49, 6.29, 20.2], [2.99, 8.09, 20.66], [1.71, 10.0, 21.32], [2.99, 11.91, 21.97], [4.48, 7.52, 22.43], [0.02, 9.5, 23.28], [4.3, 11.43, 23.88], [3.15, 7.06, 24.69], [1.56, 9.07, 25.38], [2.88, 11.04, 25.76], [4.76, 6.64, 26.82], [0.08, 8.7, 27.2], [4.51, 10.49, 27.39], [2.29, 0.05, 51.78], [3.39, 10.39, 52.54], [4.86, 10.4, 50.32], [0.5, 0.06, 50.13], [1.92, 0.06, 48.1], [3.3, 10.4, 48.16], [4.89, 10.39, 46.07], [0.52, 0.05, 46.07], [1.9, 0.07, 44.01], [3.27, 10.41, 44.01], [4.89, 10.39, 41.95], [0.52, 0.05, 41.95], [1.9, 0.07, 39.89], [3.27, 10.41, 39.89], [4.89, 10.39, 37.83], [0.52, 0.05, 37.83], [1.9, 0.07, 35.77], [3.27, 10.41, 35.77], [4.88, 10.39, 33.73], [0.47, 0.08, 33.82], [1.79, 0.21, 31.79], [3.19, 10.5, 31.73], [5.1, 10.58, 30.03], [0.75, 0.1, 29.64], [2.29, 4.19, 51.78], [3.39, 2.12, 52.54], [4.86, 2.12, 50.32], [0.5, 4.19, 50.13], [1.92, 4.2, 48.1], [3.3, 2.13, 48.16], [4.89, 2.12, 46.07], [0.52, 4.19, 46.07], [1.9, 4.21, 44.01], [3.27, 2.14, 44.01], [4.89, 2.12, 41.95], [0.52, 4.19, 41.95], [1.9, 4.21, 39.89], [3.27, 2.14, 39.89], [4.89, 2.12, 37.83], [0.52, 4.19, 37.83], [1.9, 4.21, 35.77], [3.27, 2.14, 35.77], [4.89, 2.17, 33.72], [0.53, 4.23, 33.69], [1.91, 4.13, 31.64], [3.33, 2.14, 31.63], [4.7, 1.74, 29.38], [0.32, 3.97, 29.67], [2.29, 8.33, 51.78], [3.39, 6.26, 52.54], [4.86, 6.26, 50.32], [0.5, 8.33, 50.13], [1.92, 8.33, 48.1], [3.3, 6.26, 48.16], [4.89, 6.26, 46.07], [0.52, 8.33, 46.07], [1.9, 8.35, 44.01], [3.27, 6.28, 44.01], [4.89, 6.26, 41.95], [0.52, 8.33, 41.95], [1.9, 8.35, 39.89], [3.27, 6.28, 39.89], [4.89, 6.26, 37.83], [0.52, 8.33, 37.83], [1.9, 8.35, 35.77], [3.27, 6.28, 35.77], [4.85, 6.27, 33.66], [0.52, 8.32, 33.67], [1.97, 8.37, 31.64], [3.24, 6.24, 31.52], [5.05, 6.29, 29.64], [0.55, 8.4, 29.6]], "relaxed_positions_A": [[5.74, 1.44, 8.53], [3.87, 2.92, 7.94], [5.64, 4.2, 9.31], [1.63, 0.43, 9.8], [3.07, 2.38, 10.08], [1.74, 4.25, 10.86], [2.99, 6.19, 11.5], [4.47, 1.78, 11.96], [0.0, 3.77, 12.81], [4.26, 5.69, 13.46], [2.99, 1.39, 14.11], [1.49, 3.41, 14.96], [2.99, 5.21, 15.42], [4.7, 0.92, 16.08], [0.0, 2.83, 16.73], [4.48, 4.64, 17.2], [2.99, 0.45, 18.04], [1.28, 2.36, 18.7], [2.99, 4.27, 19.35], [4.48, 0.08, 20.2], [0.0, 1.89, 20.66], [4.7, 3.8, 21.32], [0.0, 5.71, 21.97], [1.49, 1.31, 22.43], [2.93, 3.36, 23.24], [1.27, 5.3, 23.99], [5.82, 1.07, 24.51], [4.42, 3.09, 25.43], [0.04, 4.76, 25.98], [1.65, 0.52, 26.36], [3.13, 2.15, 27.25], [1.74, 4.26, 27.71], [2.75, 7.64, 8.53], [0.88, 9.12, 7.94], [2.65, 10.4, 9.31], [4.62, 6.63, 9.8], [0.08, 8.58, 10.08], [4.72, 10.45, 10.86], [0.0, 12.39, 11.5], [1.49, 7.98, 11.96], [2.99, 9.98, 12.81], [1.28, 11.89, 13.46], [0.0, 7.6, 14.11], [4.48, 9.61, 14.96], [0.0, 11.42, 15.42], [1.71, 7.12, 16.08], [2.99, 9.04, 16.73], [1.49, 10.84, 17.2], [0.0, 6.65, 18.04], [4.26, 8.56, 18.7], [5.98, 10.47, 19.35], [1.49, 6.29, 20.2], [2.99, 8.09, 20.66], [1.71, 10.0, 21.32], [2.99, 11.91, 21.97], [4.48, 7.52, 22.43], [0.02, 9.51, 23.3], [4.29, 11.42, 23.87], [3.18, 7.05, 24.69], [1.57, 9.06, 25.38], [2.88, 11.03, 25.76], [4.74, 6.64, 26.84], [0.08, 8.69, 27.19], [4.53, 10.51, 27.38], [2.29, 0.06, 51.79], [3.39, 10.4, 52.55], [4.86, 10.41, 50.33], [0.5, 0.06, 50.14], [1.92, 0.07, 48.1], [3.3, 10.41, 48.17], [4.89, 10.4, 46.08], [0.52, 0.06, 46.08], [1.9, 0.08, 44.02], [3.27, 10.42, 44.02], [4.89, 10.4, 41.96], [0.52, 0.06, 41.96], [1.9, 0.08, 39.9], [3.27, 10.42, 39.9], [4.89, 10.4, 37.84], [0.52, 0.06, 37.84], [1.9, 0.08, 35.78], [3.27, 10.42, 35.78], [4.88, 10.4, 33.73], [0.47, 0.09, 33.82], [1.78, 0.21, 31.77], [3.18, 10.5, 31.73], [5.1, 10.57, 30.02], [0.75, 0.1, 29.62], [2.29, 4.2, 51.79], [3.39, 2.13, 52.55], [4.86, 2.13, 50.33], [0.5, 4.2, 50.14], [1.92, 4.2, 48.1], [3.3, 2.14, 48.17], [4.89, 2.13, 46.08], [0.52, 4.2, 46.08], [1.9, 4.22, 44.02], [3.27, 2.15, 44.02], [4.89, 2.13, 41.96], [0.52, 4.2, 41.96], [1.9, 4.22, 39.9], [3.27, 2.15, 39.9], [4.89, 2.13, 37.84], [0.52, 4.2, 37.84], [1.9, 4.22, 35.78], [3.27, 2.15, 35.78], [4.88, 2.17, 33.72], [0.53, 4.23, 33.71], [1.91, 4.13, 31.65], [3.34, 2.14, 31.64], [4.7, 1.74, 29.37], [0.31, 3.97, 29.69], [2.29, 8.34, 51.79], [3.39, 6.27, 52.55], [4.86, 6.27, 50.33], [0.5, 8.34, 50.14], [1.92, 8.34, 48.1], [3.3, 6.27, 48.17], [4.89, 6.27, 46.08], [0.52, 8.34, 46.08], [1.9, 8.35, 44.02], [3.27, 6.29, 44.02], [4.89, 6.27, 41.96], [0.52, 8.34, 41.96], [1.9, 8.35, 39.9], [3.27, 6.29, 39.9], [4.89, 6.27, 37.84], [0.52, 8.34, 37.84], [1.9, 8.35, 35.78], [3.27, 6.29, 35.78], [4.86, 6.27, 33.67], [0.53, 8.33, 33.69], [1.98, 8.37, 31.66], [3.24, 6.24, 31.54], [5.05, 6.3, 29.65], [0.58, 8.4, 29.61]], "largest_force_eV_per_A": 0.018}, "run_times": ["structure search with the learned potential PET-MAD and D3 (136 atoms): 518 s on 16 vCPUs (AMD EPYC).", "r²SCAN+rVV10 potentials and edges of a bulk crystal in our DFT code, 2 runs (4 to 8 atoms): 6 s each on 16 vCPUs (AMD EPYC).", "HSE06 band edges of a bulk crystal in our DFT code, 2 runs (4 to 8 atoms): 7 to 9 s each on 16 vCPUs (AMD EPYC).", "r²SCAN+rVV10 relaxation of a slab in our DFT code, 7 runs (64 to 136 atoms): 60 to 491 s each on 16 vCPUs (AMD EPYC, Intel Xeon).", "r²SCAN+rVV10 single point of a slab in our DFT code, 7 runs (64 to 136 atoms): 54 to 287 s each on 16 vCPUs (AMD EPYC, Intel Xeon)."]}